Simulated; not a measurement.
{"property": "segregation of a dopant, solute or vacancy to a planar fault", "host": "AlN", "host_structure": "wurtzite", "fault": "inversion domain boundary of the type IDB* on (1 0 -1 0)", "guest": "Zr on a site of Al, at a charge of +1", "series": ["Guests on sites of Al at the inversion domain boundary of the type IDB* on (1 0 -1 0) in wurtzite AlN"], "definition": "A segregation energy is that of the cell with the guest at a site, less that with it at the reference, 9.0 Å from the fault's middle. A negative one means that the fault binds the guest. The two elements change places across the boundary, and one side is shifted by c/2, so that as built no like atoms bond. The cell has a uniform background of opposite charge, and no free carriers. The record is for this charge alone, which needn't be the stable one.", "method": "r²SCAN, with plane waves and PAW, in a fixed periodic cell of 336 sites, in which the faults lie 19 Å apart and the guest 9.3 Å from its images. The learned potential PET-MAD, which knows no charge, relaxed 24 starts, with the guest or its neighbours pushed off each site. r²SCAN relaxed every atom, from each ideal site, shaken and without symmetry. The plane waves faded out smoothly about a cutoff of 510 eV, with Gaussian smearing of 0.01 eV, and energies are taken to zero width. The k-mesh was 2×2×1, shifted off Γ. The DFT code's search for lower electronic states ran on each final structure, and included magnetic ones. HSE06 and PBEsol repeated the main sites as single points on r²SCAN's structures, at 480 and 480 eV. The structures were scaled by 1.002 for PBEsol, which brings the pure host to that functional's own volume. There is no spin–orbit coupling, and no vibration or temperature. Neighbours are listed out to 2.30 Å, or to 1.22 times the nearest one's distance if that is more.", "known_errors": "No segregation energy has been checked against a measurement. Wider or longer cells moved ten guests' energies by 0.003 eV (3%) on average, and at most by 0.019. A search with about three times the starts, and harder shakes, changed one of 32 cases drawn at random by over 0.01 eV: an interstitial H, by 0.08. None of those guests had a lone pair.", "segregation_energy_on_the_site_nearest_the_fault's_middle_eV": {"r2SCAN": -0.012, "HSE06": -0.022, "PBEsol": -0.029}, "agreement": "The methods agree on the sign. They span 0.017, or 81% of their mean size.", "lowest_site_near_the_fault": {"height_ang": -1.8, "segregation_energy_eV": {"r2SCAN": -0.019, "HSE06": -0.029, "PBEsol": -0.033}}, "sites": [{"height_ang": -0.94, "segregation_energy_eV": {"r2SCAN": -0.012, "HSE06": -0.022, "PBEsol": -0.029}, "r2SCAN": {"without_the_guest": {"neighbours_ang": "2 N at 1.874, 1 N at 1.883, 1 N at 1.921", "bader_charge_e": 2.5}, "neighbours_ang": "2 N at 2.029, 1 N at 2.036, 1 N at 2.114", "move_off_the_site_ang": 0.19, "bader_charge_e": 2.32, "gap_on_a_mesh_that_misses_the_band_edges_eV": 3.44}}, {"height_ang": -1.8, "segregation_energy_eV": {"r2SCAN": -0.019, "HSE06": -0.029, "PBEsol": -0.033}, "r2SCAN": {"without_the_guest": {"neighbours_ang": "2 N at 1.871, 1 N at 1.890, 1 N at 1.896", "bader_charge_e": 2.51}, "neighbours_ang": "2 N at 2.017, 1 N at 2.046, 1 N at 2.070", "move_off_the_site_ang": 0.06, "bader_charge_e": 2.31, "gap_on_a_mesh_that_misses_the_band_edges_eV": 3.86}}, {"height_ang": -3.61, "segregation_energy_eV": {"r2SCAN": 0.019}, "r2SCAN": {"without_the_guest": {"neighbours_ang": "2 N at 1.887, 2 N at 1.895", "bader_charge_e": 2.5}, "neighbours_ang": "2 N at 2.032, 1 N at 2.047, 1 N at 2.067", "move_off_the_site_ang": 0.07, "bader_charge_e": 2.31, "gap_on_a_mesh_that_misses_the_band_edges_eV": 3.79}}, {"height_ang": -4.5, "segregation_energy_eV": {"r2SCAN": -0.011}, "r2SCAN": {"without_the_guest": {"neighbours_ang": "3 N at 1.888, 1 N at 1.901", "bader_charge_e": 2.5}, "neighbours_ang": "2 N at 2.033, 1 N at 2.039, 1 N at 2.072", "move_off_the_site_ang": 0.06, "bader_charge_e": 2.31, "gap_on_a_mesh_that_misses_the_band_edges_eV": 3.85}}, {"height_ang": -7.19, "segregation_energy_eV": {"r2SCAN": -0.002}, "r2SCAN": {"without_the_guest": {"neighbours_ang": "3 N at 1.888, 1 N at 1.900", "bader_charge_e": 2.5}, "neighbours_ang": "3 N at 2.035, 1 N at 2.071", "move_off_the_site_ang": 0.06, "bader_charge_e": 2.31, "gap_on_a_mesh_that_misses_the_band_edges_eV": 3.9}}, {"height_ang": 8.98, "role": "the reference", "stands_at_eV": 0.0, "r2SCAN": {"without_the_guest": {"neighbours_ang": "3 N at 1.888, 1 N at 1.900", "bader_charge_e": 2.5}, "neighbours_ang": "3 N at 2.035, 1 N at 2.070", "move_off_the_site_ang": 0.06, "bader_charge_e": 2.31, "gap_on_a_mesh_that_misses_the_band_edges_eV": 3.9}}], "clean_fault_r2SCAN": {"energy_mJ_per_m2": 245, "expansion_along_the_normal_ang": 0.029, "volume_for_each_site_ang3": 10.42}, "perfect_crystal_r2SCAN": {"space_group": "P6_3mc (186)", "unstrained_cell_to_which_the_indices_refer": {"a_ang": 3.107, "b_ang": 3.107, "c_ang": 4.979, "alpha": 90.0, "beta": 90.0, "gamma": 120.0}, "bulk_modulus_at_fixed_shape_and_sites_GPa": 211, "unstrained_gap_eV": 4.91}, "structures_r2SCAN": {"about": "The atoms are those nearest the guest, in Å from it, with z along the fault's normal.", "cell_ang": [[9.321, 0.0, 0.0], [0.0, 9.958, 0.0], [0.0, 0.0, 37.73]], "at_a_height_of_-0.94_ang": ["Zr 0.000 0.000 0.000", "N -1.708 0.455 -0.998", "N 1.708 0.455 -0.998", "N 0.000 -0.113 2.032", "N 0.000 -2.114 0.005", "N 0.000 2.740 -0.018", "Al 0.000 -2.054 1.921", "Al -1.619 2.352 -0.945", "Al 1.619 2.352 -0.945", "Al 3.161 -0.198 -0.031", "Al -3.161 -0.198 -0.031", "Al -1.589 -0.201 -2.774", "Al 1.589 -0.201 -2.774", "Al -1.565 -2.707 -0.900", "Al 1.565 -2.707 -0.900", "Al -1.596 0.495 2.809", "Al 1.596 0.496 2.809"], "at_the_reference": ["Zr 0.000 0.000 0.000", "N 1.683 -0.570 0.990", "N -1.683 -0.570 0.990", "N 0.000 -0.571 -1.956", "N 0.000 2.070 0.003", "N 0.000 -2.926 0.002", "Al 1.600 -2.477 0.939", "Al -1.600 -2.477 0.939", "Al 0.000 -2.477 -1.859", "Al 3.158 0.079 0.006", "Al -3.158 0.079 0.006", "Al 1.587 0.075 -2.766", "Al 0.000 2.610 -1.834", "Al -1.587 0.075 -2.766", "Al 1.581 2.612 0.927", "Al -1.581 2.612 0.927", "Al 1.587 0.075 2.775", "Al -1.587 0.075 2.775"]}, "run_times": ["r²SCAN relaxation of the perfect crystal, in the DFT code (4 atoms): 10 s on 8 vCPUs (AMD EPYC).", "a search of a boundary's structures on the learned potential PET-MAD (56 atoms): 50 s on 16 vCPUs (AMD EPYC).", "r²SCAN relaxation of a fault, with single points of it and of the perfect crystal, in the DFT code (56 atoms): 285 s on 16 vCPUs (AMD EPYC).", "a search of a guest's sites and forms on the learned potential PET-MAD (336 atoms): 232 s on 16 vCPUs (AMD EPYC).", "r²SCAN runs of the wide cell without a guest, in the DFT code, 2 runs (336 atoms): 66 to 100 s each on 16 vCPUs (AMD EPYC, Intel Xeon).", "r²SCAN relaxation and single point of a guest at one site, in the DFT code, 6 runs (336 atoms): 386 to 1,225 s each on 16 vCPUs (AMD EPYC, Intel Xeon).", "HSE06 single points on r²SCAN's structures, in the DFT code (336 atoms): 58 s on one H100.", "PBEsol search for the perfect crystal's volume, in the DFT code (4 atoms): 4 s on 8 vCPUs (AMD EPYC).", "PBEsol single points on r²SCAN's structures, in the DFT code, 3 runs (336 atoms): 126 to 405 s each on 16 vCPUs (AMD EPYC 9755, Intel Xeon, Intel Xeon 6975P-C)."]}